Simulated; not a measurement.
{"material": "Immm V₃B₄(001) on P2₁/c As₂Se₃(010)", "family": "metals on semiconductors and insulators", "design": {"substrate": "As2Se3", "film": "V3B4", "fit": 1}, "method": "One abrupt interface between two stoichiometric slabs in vacuum, at 0 K, with the film strained to the substrate. Indices are on the axes of each space group's standard setting. Each crystal was relaxed beforehand in r²SCAN+rVV10 in VASP. The learned potential PET-MAD ranked its faces and endings, and with D3 chose the arrangement, and but for magnetic metals and some other magnets set the film's thinning and inner displacements and each slab's far face, which DFT holds as they are. r²SCAN+rVV10 in our DFT code (PAW, 480 eV, dipole correction) relaxed up to 6 Å on each side of the interface, and the same atoms of each slab alone, for up to three pairs of endings. The values are those of the pair with the highest work of separation less the cost of its two cuts, which is the potential's less what the bare slabs gain in DFT. Band edges are those of the unstrained bulk crystals in HSE06, plus any spin–orbit shift from r²SCAN in VASP, lined up by the atoms' potentials in each slab's middle, and followed to the interface along any field there.", "check_against_measurements": {"summary": "The barriers were compared with published measurements on 249 pairs, whatever face was measured and with a pair's two barriers related by its measured gap, and were 0.45 eV off for electrons and 0.53 for holes (root mean square), with the largest misses on wide gaps. Their differences between two substrates under one metal beat predicting none, though for electrons only narrowly without the gaps of over 5 eV, but those between two metals on one substrate didn't: they were 0.44 eV off against 0.38, though 70% of those measured at 0.2 eV or more had the right sign. The works were compared with those of 62 pairs, mostly from liquid drops on ceramics or glass and then raised by 28% (the median by which the solid metals' calculated surface energies exceed their liquids' measured surface tensions), and were 0.76 J/m² too high on average, most of all on nitrides, SiC and diamond, and their differences were worse than predicting none (1.04 against 0.54 J/m²). The dipole is unchecked. Where two metals' barriers were calculated to differ by 0.65 eV or more, the measured difference was typically a third of that, so a ranking of metals is the calculation's, and may not hold in real contacts. The 25 electron barriers that were calculated at 0.6 eV or less, with 1.5 eV or more for holes, were 0.5 eV too low on average. About a fifth of the library was added after this comparison: most of its magnets, ordered alloys and semimetals, every crystal of over 24 atoms, and those with Pr, Nd or a noble gas. Eleven electron barriers with those metals, seven of them Cr's, were then 0.77 eV off, or 0.43 without Cr on BN, which was 2.2 eV too low. Three more were stopped unfinished.", "properties": {"electron barrier": {"bar": "missed, with an error in a change of substrate of 0.63 eV, against a bar of 0.40 and 1.31 for predicting no change", "least_change_taken_as_resolved": "0.65 eV"}, "hole barrier": {"bar": "missed, with an error in a change of substrate of 0.80 eV, against a bar of 0.40 and 1.71 for predicting no change", "least_change_taken_as_resolved": "0.8 eV"}}, "failed": {"a barrier's change between two metals on one substrate": "an error of 0.44 eV, against a bar of 0.40 and 0.38 for predicting no change", "work of separation": "an error in a change of 1.04 J/m², against a bar of 0.45 and 0.54 for predicting no change"}}, "known_limit": "Against measurements of liquid metals on crystals with a gap, this method's works of separation did worse than predicting no change. They are those of ideal, clean faces, and can be many times the measured ones, above all on diamond, SiC and nitrides.", "warnings": ["Nothing tests how far the two crystals would react in time, or whether this interface could be grown. Other faces, endings or oxygen contents can give very different values."], "caution": "Some of these results are doubtful; see the notes after them.", "substrate": {"formula": "As2Se3", "space_group": "P2_1/c", "lattice_lengths_A": [4.306, 9.982, 12.828], "face": "(010)", "cells_in_the_ending": 1, "outer_planes_before_relaxing": "Se₂, As₂Se at 1.0 Å, As₂Se at 2.2 Å, Se₂ at 3.0 Å", "on_the_relaxed_bare_face": "each element's outermost atom lies at a depth of 0.0 Å for Se and 0.8 Å for As", "hse06_gap_eV": 1.96, "r2scan_rvv10_gap_without_spin_orbit_coupling_eV": 1.47, "spin_orbit_coupling_included": true, "bare_ionisation_energy_eV": 5.66, "bare_electron_affinity_eV": 3.7}, "film": {"formula": "V3B4", "space_group": "Immm", "lattice_lengths_A": [2.967, 3.022, 13.148], "face": "(001)", "cells_in_the_ending": 1, "outer_planes_before_relaxing": "V, B at 0.7 Å, B at 1.6 Å, V at 2.5 Å", "on_the_relaxed_bare_face": "each element's outermost atom lies at a depth of 0.0 Å for V and 0.6 Å for B", "note": "The lattice lengths are the unstrained crystal's, and the bare levels the strained film's.", "bare_work_function_eV": 4.19}, "fit": "6 cells of V₃B₄(001) on 1 of As₂Se₃(010), with [110] along [100], in 52.2 Å² and 134 atoms; the film is strained by +1.7% and −4.6% in the plane and +0.8% along its normal", "values": {"electron_barrier_eV": 1.15, "hole_barrier_eV": 0.81, "work_of_separation_J_per_m2": 2.67, "shortest_distance_across_A": 2.27, "interface_dipole_eV": -0.66}, "standard_errors": {}, "definitions": {"electron_barrier_eV": "The substrate's conduction edge less the Fermi level.", "hole_barrier_eV": "The Fermi level less the substrate's valence edge.", "work_of_separation_J_per_m2": "The energy to part the interface into two relaxed slabs, with the film still strained.", "shortest_distance_across_A": "The shortest distance between an atom of the substrate and one of the film.", "interface_dipole_eV": "How far joining raises the film's levels against the substrate's, from where a common vacuum level puts them."}, "search": ["the learned potential PET-MAD, with D3's dispersion, relaxed 32 placings, and has a work of separation of 2.94 J/m² for this one", "As₂Se₃ ends, before relaxing and in one cell of its face, in Se₂, As₂Se at 1.0 Å, As₂Se at 2.2 Å, Se₂ at 3.0 Å", "V₃B₄ ends, before relaxing and in one cell of its face, in V, B at 0.7 Å, B at 1.6 Å, V at 2.5 Å"], "other_endings": [], "bonding": "shortest distance across 2.27 Å (B–As, the film's atom first); contacts within 1.17 times their covalent radii and 0.7 Å of both atoms' shortest: B–As 1.9 per nm² at 2.27 Å, B–Se 1.9 per nm² at 2.34 Å, V–As 11.5 per nm² at 2.41–2.79 Å, V–Se 19.2 per nm² at 2.42–2.94 Å", "structure": {"cell_A": [[4.306, 0.0, 0.0], [-0.109, 12.122, 0.0], [0.0, 0.0, 50.4]], "symbols": "Se Se As As Se Se As As Se Se Se Se As As Se Se As As Se Se Se Se As As Se Se As As Se Se Se Se As As Se Se As As Se Se Se Se As As Se Se As As Se Se V B B V B B V V B B V B B V V B B V B B V V B B V B B V V B B V B B V V B B V B B V V B B V B B V V B B V B B V V B B V B B V V B B V B B V V B B V B B V V B B V B B V", "substrate_atoms": 50, "positions_from_the_learned_potential_A": [[2.31, 10.37, 6.97], [2.38, 4.96, 7.12], [3.85, 12.05, 7.82], [3.94, 3.3, 7.96], [0.33, 7.64, 8.02], [2.53, 1.57, 8.96], [1.75, 9.35, 9.05], [1.75, 6.02, 9.17], [0.17, 11.0, 9.87], [0.22, 4.33, 10.05], [4.12, 7.92, 11.95], [4.18, 1.18, 12.24], [2.62, 6.2, 12.8], [2.61, 2.86, 13.02], [1.81, 10.65, 13.06], [4.01, 4.59, 14.02], [0.4, 8.92, 14.07], [0.52, 0.13, 14.29], [1.97, 7.25, 14.85], [2.02, 1.86, 15.14], [2.17, 10.26, 16.94], [2.23, 4.88, 17.23], [3.68, 11.99, 17.79], [3.8, 3.2, 18.01], [0.18, 7.53, 18.05], [2.39, 1.47, 19.01], [1.59, 9.26, 19.06], [1.58, 5.93, 19.28], [0.02, 10.94, 19.84], [0.07, 4.2, 20.13], [4.12, 7.92, 21.93], [4.18, 1.18, 22.22], [2.62, 6.2, 22.78], [2.61, 2.86, 23.0], [1.81, 10.65, 23.05], [4.01, 4.59, 24.01], [0.4, 8.92, 24.05], [0.52, 0.13, 24.27], [1.97, 7.25, 24.83], [2.02, 1.86, 25.12], [2.98, 9.68, 27.33], [3.11, 4.75, 27.96], [0.16, 11.37, 27.44], [0.27, 2.85, 27.92], [0.48, 7.41, 29.74], [3.12, 1.01, 28.32], [3.05, 8.95, 30.4], [2.17, 5.63, 30.02], [1.02, 11.12, 30.33], [1.06, 2.65, 30.45], [3.33, 8.74, 43.43], [3.32, 10.76, 42.88], [2.25, 9.75, 41.92], [0.09, 9.75, 41.02], [2.24, 9.75, 40.18], [3.31, 10.76, 39.25], [1.16, 10.76, 38.56], [1.18, 8.74, 36.93], [1.16, 10.76, 36.24], [0.09, 9.74, 35.3], [2.24, 9.75, 34.44], [0.07, 9.75, 33.55], [1.16, 10.77, 32.74], [3.31, 10.82, 31.95], [3.41, 0.66, 43.43], [3.39, 2.68, 42.88], [2.32, 1.67, 41.92], [0.17, 1.67, 41.02], [2.32, 1.67, 40.18], [3.39, 2.68, 39.25], [1.23, 2.68, 38.56], [1.25, 0.66, 36.93], [1.23, 2.68, 36.26], [0.16, 1.67, 35.34], [2.32, 1.67, 34.49], [0.14, 1.67, 33.62], [1.24, 2.67, 32.82], [3.39, 2.68, 32.01], [1.16, 10.76, 43.43], [1.25, 0.66, 42.88], [0.08, 11.77, 41.92], [2.23, 11.77, 41.02], [0.07, 11.77, 40.18], [1.25, 0.66, 39.25], [3.4, 0.66, 38.56], [3.31, 10.76, 36.93], [3.4, 0.66, 36.26], [2.23, 11.77, 35.32], [0.07, 11.77, 34.46], [2.23, 11.78, 33.59], [3.39, 0.69, 32.68], [1.23, 0.68, 32.05], [3.37, 4.7, 43.43], [3.35, 6.72, 42.88], [2.28, 5.71, 41.92], [0.13, 5.71, 41.02], [2.28, 5.71, 40.18], [3.35, 6.72, 39.25], [1.2, 6.72, 38.56], [1.22, 4.7, 36.93], [1.2, 6.72, 36.23], [0.13, 5.72, 35.3], [2.29, 5.71, 34.43], [0.15, 5.71, 33.55], [1.23, 6.7, 32.65], [3.43, 6.71, 31.85], [1.23, 2.68, 43.43], [1.22, 4.7, 42.88], [0.15, 3.69, 41.92], [2.3, 3.69, 41.02], [0.15, 3.69, 40.18], [1.21, 4.7, 39.25], [3.37, 4.7, 38.56], [3.39, 2.68, 36.93], [3.37, 4.71, 36.25], [2.31, 3.7, 35.33], [0.15, 3.69, 34.48], [2.33, 3.69, 33.61], [3.4, 4.68, 32.67], [1.25, 4.63, 31.99], [1.2, 6.72, 43.43], [1.18, 8.74, 42.88], [0.11, 7.73, 41.92], [2.26, 7.73, 41.02], [0.11, 7.73, 40.18], [1.18, 8.74, 39.25], [3.33, 8.74, 38.56], [3.35, 6.72, 36.93], [3.33, 8.74, 36.23], [2.27, 7.73, 35.28], [0.11, 7.73, 34.42], [2.26, 7.73, 33.51], [3.31, 8.76, 32.64], [1.12, 8.75, 31.86]], "relaxed_positions_A": [[2.31, 10.37, 6.97], [2.38, 4.96, 7.12], [3.85, 12.05, 7.82], [3.94, 3.3, 7.96], [0.33, 7.64, 8.02], [2.53, 1.57, 8.96], [1.75, 9.35, 9.05], [1.75, 6.02, 9.17], [0.17, 11.0, 9.87], [0.22, 4.33, 10.05], [4.12, 7.92, 11.95], [4.18, 1.18, 12.24], [2.62, 6.2, 12.8], [2.61, 2.86, 13.02], [1.81, 10.65, 13.06], [4.01, 4.59, 14.02], [0.4, 8.92, 14.07], [0.52, 0.13, 14.29], [1.97, 7.25, 14.85], [2.02, 1.86, 15.14], [2.17, 10.26, 16.94], [2.23, 4.88, 17.23], [3.68, 11.99, 17.79], [3.8, 3.2, 18.01], [0.18, 7.53, 18.05], [2.39, 1.47, 19.01], [1.59, 9.26, 19.06], [1.58, 5.93, 19.28], [0.02, 10.94, 19.84], [0.07, 4.2, 20.13], [4.12, 7.92, 21.93], [4.18, 1.18, 22.22], [2.62, 6.2, 22.78], [2.61, 2.86, 23.0], [1.81, 10.65, 23.05], [4.01, 4.59, 24.01], [0.4, 8.92, 24.05], [0.52, 0.13, 24.27], [1.97, 7.25, 24.83], [2.02, 1.86, 25.12], [2.96, 9.69, 27.33], [3.12, 4.78, 27.92], [0.13, 11.39, 27.43], [0.31, 2.89, 27.89], [0.48, 7.38, 29.69], [3.11, 1.07, 28.27], [3.06, 8.93, 30.4], [2.18, 5.62, 30.0], [0.98, 11.16, 30.23], [1.12, 2.67, 30.46], [3.33, 8.74, 43.45], [3.32, 10.76, 42.9], [2.25, 9.75, 41.94], [0.09, 9.75, 41.04], [2.24, 9.75, 40.2], [3.31, 10.76, 39.27], [1.16, 10.76, 38.58], [1.18, 8.74, 36.94], [1.16, 10.75, 36.25], [0.09, 9.74, 35.31], [2.25, 9.74, 34.45], [0.07, 9.75, 33.55], [1.16, 10.75, 32.73], [3.31, 10.81, 31.92], [3.41, 0.66, 43.45], [3.39, 2.67, 42.9], [2.32, 1.66, 41.94], [0.17, 1.66, 41.04], [2.32, 1.66, 40.2], [3.39, 2.67, 39.27], [1.23, 2.67, 38.58], [1.25, 0.65, 36.94], [1.24, 2.67, 36.27], [0.16, 1.66, 35.34], [2.32, 1.66, 34.48], [0.14, 1.67, 33.62], [1.24, 2.66, 32.79], [3.38, 2.67, 31.99], [1.16, 10.76, 43.45], [1.25, 0.65, 42.9], [0.07, 11.77, 41.94], [2.23, 11.77, 41.04], [0.07, 11.77, 40.2], [1.25, 0.65, 39.27], [3.4, 0.65, 38.58], [3.31, 10.76, 36.94], [3.4, 0.65, 36.27], [2.23, 11.76, 35.33], [0.07, 11.77, 34.46], [2.22, 11.77, 33.59], [3.39, 0.68, 32.68], [1.22, 0.67, 32.02], [3.37, 4.7, 43.45], [3.35, 6.71, 42.9], [2.28, 5.7, 41.94], [0.13, 5.7, 41.04], [2.28, 5.7, 40.2], [3.35, 6.72, 39.27], [1.2, 6.72, 38.58], [1.21, 4.69, 36.94], [1.2, 6.72, 36.24], [0.13, 5.71, 35.31], [2.29, 5.7, 34.43], [0.14, 5.71, 33.55], [1.22, 6.7, 32.65], [3.43, 6.7, 31.87], [1.23, 2.68, 43.45], [1.22, 4.69, 42.9], [0.15, 3.68, 41.94], [2.3, 3.68, 41.04], [0.15, 3.68, 40.2], [1.21, 4.69, 39.27], [3.37, 4.7, 38.58], [3.39, 2.67, 36.94], [3.37, 4.7, 36.26], [2.3, 3.69, 35.33], [0.14, 3.69, 34.49], [2.32, 3.69, 33.6], [3.4, 4.66, 32.67], [1.24, 4.64, 31.99], [1.2, 6.72, 43.45], [1.18, 8.73, 42.9], [0.11, 7.72, 41.94], [2.26, 7.72, 41.04], [0.11, 7.72, 40.2], [1.18, 8.74, 39.27], [3.33, 8.74, 38.58], [3.35, 6.71, 36.94], [3.33, 8.73, 36.24], [2.27, 7.73, 35.29], [0.11, 7.73, 34.43], [2.27, 7.72, 33.52], [3.32, 8.74, 32.65], [1.12, 8.73, 31.87]], "largest_force_eV_per_A": 0.053}, "notes_on_the_results": {"warnings": ["The joined cell has rearranged, moving an atom of As in As₂Se₃ by 2.0 Å, and another search could end elsewhere.", "The crystals have begun to react or mix, and the values include that. These atoms have lost at least half of their shortest bonds to their own crystal, and are bonded to the other: 1 Se of As₂Se₃ (from As to B)."]}, "run_times": ["structure search with the learned potential PET-MAD and D3 (134 atoms): 213 s on 16 vCPUs (AMD EPYC).", "r²SCAN+rVV10 potentials and edges of a bulk crystal in our DFT code (20 atoms): 7 s on 16 vCPUs (AMD EPYC).", "HSE06 band edges of a bulk crystal in our DFT code (20 atoms): 35 s on 16 vCPUs (AMD EPYC).", "r²SCAN+rVV10 relaxation of a slab in our DFT code, 3 runs (50 to 134 atoms): 49 to 630 s each on 16 vCPUs (AMD EPYC, Intel Xeon).", "r²SCAN+rVV10 single point of a slab in our DFT code, 3 runs (50 to 134 atoms): 164 to 493 s each on 16 vCPUs (Intel Xeon)."]}